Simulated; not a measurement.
{"material": "R-3m BaSiF₆(11-20) on R-3m RbDyO₂(0001)", "family": "junctions of semiconductors and insulators", "design": {"substrate": "RbDyO2", "film": "BaSiF6", "fit": 1}, "method": "One abrupt interface between two stoichiometric slabs in vacuum, at 0 K, with the film strained to the substrate. Indices are on the axes of each space group's standard setting. Each crystal was relaxed beforehand in r²SCAN+rVV10 in VASP. The learned potential PET-MAD ranked its faces and endings, and with D3 chose the arrangement, and but for magnetic metals and some other magnets set the film's thinning and inner displacements and each slab's far face, which DFT holds as they are. r²SCAN+rVV10 in our DFT code (PAW, 480 eV, dipole correction) relaxed up to 6 Å on each side of the interface, and the same atoms of each slab alone, for up to three pairs of endings. The values are those of the pair with the highest work of separation less the cost of its two cuts, which is the potential's less what the bare slabs gain in DFT. Band edges are those of the unstrained bulk crystals in HSE06, plus any spin–orbit shift from r²SCAN in VASP, lined up by the atoms' potentials in each slab's middle, and followed to the interface along any field there.", "check_against_measurements": {"summary": "The valence offsets were compared with published measurements on 103 pairs, whatever face was measured, and the conduction offsets on 40, many of them derived from measured gaps. They were 0.91 and 0.93 eV off (root mean square). Half of the valence offsets were within 0.38 eV, but 19 missed by over 1 eV, and the worst by 3.9 eV. Sorted afterwards, those with a face that is said to be made neutral by a partly filled plane, or with a warning of a field, did no better than predicting no change, and those with a gap of over 6 eV were about 1.2 eV off. The work and the dipole are unchecked. About a fifth of the library was added after this comparison: most of its magnets, ordered alloys and semimetals, every crystal of over 24 atoms, and those with Pr, Nd or a noble gas.", "properties": {"valence offset": {"bar": "missed, with a mean error in a change of 0.92 eV, against a bar of 0.35 and 1.76 for predicting no change", "least_change_taken_as_resolved": "0.95 eV"}, "conduction offset": {"bar": "missed, with a mean error in a change of 0.70 eV, against a bar of 0.35 and 1.42 for predicting no change", "least_change_taken_as_resolved": "0.95 eV"}}}, "known_limit": "Where our DFT code holds a lanthanide's 4f shell in the core, it uses pslibrary's PAW files with an added f projector. That projector was set by agreement with VASP, so a repeat in VASP isn't wholly independent.", "warnings": ["The 4f electrons of Dy are held in the core, as for a trivalent atom, by pslibrary's PAW files with an added f projector that was set by agreement with VASP.", "Nothing tests how far the two crystals would react in time, or whether this interface could be grown. Other faces, endings or oxygen contents can give very different values."], "caution": "Some of these results are doubtful; see the notes after them.", "substrate": {"formula": "RbDyO2", "space_group": "R-3m", "lattice_lengths_A": [3.466, 3.466, 19.428], "face": "(0001)", "cells_in_the_ending": 2, "outer_planes_before_relaxing": "Rb, O₂ at 2.1 Å", "on_the_relaxed_bare_face": "each element's outermost atom lies at a depth of 0.0 Å for Rb, 1.8 Å for O and 2.9 Å for Dy", "hse06_gap_eV": 5.04, "r2scan_rvv10_gap_without_spin_orbit_coupling_eV": 4.04, "spin_orbit_coupling_included": true, "bare_ionisation_energy_eV": 2.27, "bare_electron_affinity_eV": -2.76}, "film": {"formula": "BaSiF6", "space_group": "R-3m", "lattice_lengths_A": [7.131, 7.131, 6.939], "face": "(11-20)", "cells_in_the_ending": 1, "outer_planes_before_relaxing": "F₂, BaSiF₂ at 1.2 Å, F₂ at 2.4 Å", "on_the_relaxed_bare_face": "each element's outermost atom lies at a depth of 0.0 Å for F, 1.1 Å for Si and 1.3 Å for Ba", "note": "The lattice lengths are the unstrained crystal's, and the bare levels the strained film's.", "hse06_gap_eV": 10.32, "r2scan_rvv10_gap_without_spin_orbit_coupling_eV": 8.84, "spin_orbit_coupling_included": true, "bare_ionisation_energy_eV": 10.56, "bare_electron_affinity_eV": 0.24}, "fit": "3 cells of BaSiF₆(11-20) on 8 of RbDyO₂(0001), with [0001] along [1-210], in 83.3 Å² and 240 atoms; the film is strained by −0.1% and −2.8% in the plane and +1.4% along its normal", "values": {"valence_offset_eV": -8.15, "conduction_offset_eV": -2.87, "work_of_separation_J_per_m2": 0.21, "shortest_distance_across_A": 2.89, "interface_dipole_eV": 0.13, "alignment": "staggered (type II), with the lower conduction edge in BaSiF₆ and the higher valence edge in RbDyO₂"}, "standard_errors": {}, "definitions": {"valence_offset_eV": "The film's valence edge less the substrate's.", "conduction_offset_eV": "The film's conduction edge less the substrate's.", "work_of_separation_J_per_m2": "The energy to part the interface into two relaxed slabs, with the film still strained.", "shortest_distance_across_A": "The shortest distance between an atom of the substrate and one of the film.", "interface_dipole_eV": "How far joining raises the film's levels against the substrate's, from where a common vacuum level puts them."}, "search": ["the learned potential PET-MAD, with D3's dispersion, relaxed 32 placings, and has a work of separation of 0.63 J/m² for this one", "RbDyO₂(0001) is made neutral by a partly filled outer plane, and ends, before relaxing and in 2 cells of its face, in Rb, O₂ at 2.1 Å", "BaSiF₆ ends, before relaxing and in one cell of its face, in F₂, BaSiF₂ at 1.2 Å, F₂ at 2.4 Å", "the potential has no spin, and was given Y in place of Dy"], "other_endings": [], "bonding": "shortest distance across 2.89 Å (F–Rb, the film's atom first); contacts within 1.17 times their covalent radii and 0.7 Å of both atoms' shortest: F–Rb 6.0 per nm² at 2.89–3.16 Å", "structure": {"cell_A": [[-6.933, 0.0, 0.0], [0.0, -12.008, 0.0], [0.0, 0.0, 56.0]], "symbols": "Rb O O Dy Dy O O Rb Rb O O Dy Dy O O Rb Rb O O Dy Dy O O Rb Rb O O Dy Dy O O Rb Rb O O Dy Dy O O Rb Rb O O Dy Dy O O Rb Rb O O Dy Dy O O Rb Rb O O Dy Dy O O Rb Rb O O Dy Dy O O Rb Rb O O Dy Dy O O Rb Rb O O Dy Dy O O Rb Rb O O Dy Dy O O Rb F F Ba Si F F F F F F Ba Si F F F F F F Ba Si F F F F F F Ba Si F F F F F F Ba Si F F F F F F Ba Si F F F F F F Ba Si F F F F F F Ba Si F F F F F F Ba Si F F F F F F Ba Si F F F F F F Ba Si F F F F F F Ba Si F F F F F F Ba Si F F F F F F Ba Si F F F F F F Ba Si F F F F F F Ba Si F F F F F F Ba Si F F F F F F Ba Si F F F F", "substrate_atoms": 96, "positions_from_the_learned_potential_A": [[-5.33, -9.08, 6.9], [-6.89, -9.98, 8.85], [-3.54, -10.04, 8.74], [-3.46, -8.0, 9.83], [-0.02, -8.01, 9.98], [-5.18, -8.99, 11.1], [-3.51, -6.02, 11.05], [-3.47, -10.01, 13.15], [-0.0, -10.01, 13.15], [-5.2, -11.01, 15.24], [-3.47, -8.01, 15.24], [-1.73, -9.01, 16.39], [-5.2, -9.01, 16.39], [-5.2, -7.0, 17.53], [-0.0, -10.01, 17.53], [-3.47, -8.01, 19.62], [-5.2, -11.01, 19.62], [-5.22, -9.02, 21.61], [-1.7, -8.99, 21.66], [-0.01, -10.01, 22.91], [-5.19, -7.0, 22.78], [-3.51, -8.02, 23.9], [-6.88, -7.96, 23.98], [-5.13, -8.95, 25.92], [-0.13, -6.08, 6.9], [-1.69, -6.98, 8.85], [-5.27, -7.04, 8.74], [-5.19, -5.0, 9.83], [-1.75, -5.01, 9.98], [-6.91, -5.99, 11.1], [-5.24, -3.02, 11.05], [-5.2, -7.0, 13.15], [-1.73, -7.0, 13.15], [-0.0, -8.01, 15.24], [-5.2, -5.0, 15.24], [-3.47, -6.0, 16.39], [-6.93, -6.0, 16.39], [-0.0, -4.0, 17.53], [-1.73, -7.0, 17.53], [-5.2, -5.0, 19.62], [-0.0, -8.01, 19.62], [-0.02, -6.02, 21.59], [-3.44, -5.99, 21.64], [-1.75, -7.01, 22.91], [-6.92, -4.0, 22.75], [-5.24, -5.01, 23.87], [-1.67, -4.96, 23.94], [-6.8, -5.87, 25.86], [-3.6, -0.08, 6.9], [-5.16, -0.97, 8.85], [-1.8, -1.04, 8.74], [-1.73, -11.0, 9.83], [-5.22, -11.01, 9.98], [-3.45, -11.99, 11.1], [-1.77, -9.03, 11.05], [-1.73, -1.0, 13.15], [-5.2, -1.0, 13.15], [-3.47, -2.0, 15.24], [-1.73, -11.01, 15.24], [-6.93, -0.0, 16.39], [-3.47, -0.0, 16.39], [-3.47, -10.01, 17.53], [-5.2, -1.0, 17.53], [-1.73, -11.01, 19.62], [-3.47, -2.0, 19.62], [-3.48, -0.0, 21.6], [-6.9, -11.98, 21.65], [-5.21, -1.01, 22.89], [-3.46, -10.0, 22.79], [-1.78, -11.04, 23.89], [-5.15, -10.98, 23.97], [-3.4, -12.0, 25.88], [-1.86, -3.08, 6.9], [-3.43, -3.98, 8.85], [-0.07, -4.04, 8.74], [-6.93, -2.0, 9.83], [-3.48, -2.01, 9.98], [-1.71, -2.99, 11.1], [-0.04, -0.02, 11.05], [-6.93, -4.0, 13.15], [-3.47, -4.0, 13.15], [-1.73, -5.0, 15.24], [-0.0, -2.0, 15.24], [-5.2, -3.0, 16.39], [-1.73, -3.0, 16.39], [-1.73, -1.0, 17.53], [-3.47, -4.0, 17.53], [-0.0, -2.0, 19.62], [-1.73, -5.0, 19.62], [-1.75, -3.0, 21.58], [-5.17, -2.98, 21.63], [-3.48, -4.01, 22.88], [-1.72, -0.99, 22.77], [-0.03, -2.03, 23.86], [-3.41, -1.97, 23.96], [-1.63, -2.95, 25.82], [-6.52, -0.66, 49.09], [-2.11, -5.91, 49.1], [-2.0, -1.29, 47.81], [-3.16, -5.29, 47.96], [-2.19, -3.88, 47.93], [-6.44, -2.7, 47.94], [-2.16, -5.94, 46.73], [-6.47, -0.66, 46.72], [-1.84, -2.61, 45.43], [-6.79, -3.95, 45.43], [-4.32, -3.29, 44.29], [-0.85, -3.29, 44.24], [-6.78, -1.93, 44.24], [-1.85, -4.65, 44.26], [-6.8, -3.97, 43.05], [-1.83, -2.62, 43.05], [-6.46, -0.61, 41.82], [-2.17, -5.96, 41.82], [-2.01, -1.29, 40.63], [-3.16, -5.29, 40.63], [-2.15, -3.93, 40.63], [-6.48, -2.65, 40.64], [-2.18, -5.97, 39.44], [-6.46, -0.61, 39.43], [-1.84, -2.61, 38.21], [-6.79, -3.96, 38.21], [-4.32, -3.29, 37.02], [-0.85, -3.29, 37.02], [-6.77, -1.93, 37.02], [-1.86, -4.65, 37.02], [-6.8, -3.97, 35.83], [-1.83, -2.62, 35.82], [-6.46, -0.61, 34.59], [-2.17, -5.96, 34.6], [-2.0, -1.28, 33.51], [-3.15, -5.27, 33.43], [-2.17, -3.91, 33.4], [-6.44, -2.65, 33.34], [-2.14, -5.91, 32.2], [-6.47, -0.61, 32.21], [-1.77, -2.73, 30.87], [-6.75, -4.06, 30.64], [-4.29, -3.27, 29.97], [-0.86, -3.3, 29.55], [-6.79, -1.91, 29.61], [-1.86, -4.69, 29.48], [-6.88, -3.83, 28.25], [-1.97, -2.55, 28.53], [-1.9, -8.67, 49.09], [-4.42, -1.91, 49.1], [-4.31, -9.29, 47.81], [-5.47, -1.29, 47.96], [-4.5, -11.88, 47.93], [-1.81, -10.71, 47.94], [-4.47, -1.94, 46.73], [-1.85, -8.66, 46.72], [-4.15, -10.61, 45.43], [-2.16, -11.96, 45.43], [-6.63, -11.29, 44.29], [-3.16, -11.29, 44.24], [-2.16, -9.93, 44.24], [-4.16, -0.64, 44.26], [-2.18, -11.97, 43.05], [-4.14, -10.62, 43.05], [-1.84, -8.62, 41.82], [-4.48, -1.96, 41.82], [-4.32, -9.29, 40.63], [-5.47, -1.29, 40.63], [-4.46, -11.93, 40.63], [-1.86, -10.65, 40.64], [-4.49, -1.97, 39.44], [-1.83, -8.62, 39.43], [-4.15, -10.62, 38.21], [-2.17, -11.97, 38.21], [-6.63, -11.29, 37.02], [-3.16, -11.29, 37.02], [-2.15, -9.93, 37.02], [-4.17, -0.65, 37.02], [-2.18, -11.97, 35.83], [-4.14, -10.62, 35.82], [-1.84, -8.62, 34.59], [-4.48, -1.96, 34.6], [-4.31, -9.28, 33.51], [-5.46, -1.27, 33.43], [-4.49, -11.91, 33.39], [-1.83, -10.65, 33.35], [-4.44, -1.9, 32.2], [-1.85, -8.61, 32.22], [-4.14, -10.7, 30.82], [-2.16, -0.01, 30.8], [-6.61, -11.31, 29.96], [-3.12, -11.28, 29.6], [-2.15, -9.88, 29.71], [-4.1, -0.68, 29.48], [-2.05, -11.84, 28.43], [-4.12, -10.6, 28.44], [-4.21, -4.66, 49.09], [-6.73, -9.91, 49.1], [-6.63, -5.29, 47.81], [-0.85, -9.29, 47.96], [-6.81, -7.88, 47.93], [-4.12, -6.71, 47.94], [-6.78, -9.94, 46.73], [-4.16, -4.66, 46.72], [-6.47, -6.61, 45.43], [-4.47, -7.96, 45.43], [-2.0, -7.29, 44.29], [-5.47, -7.29, 44.24], [-4.47, -5.93, 44.24], [-6.47, -8.65, 44.26], [-4.49, -7.97, 43.05], [-6.46, -6.62, 43.05], [-4.15, -4.61, 41.82], [-6.79, -9.96, 41.82], [-6.63, -5.29, 40.63], [-0.85, -9.29, 40.63], [-6.77, -7.93, 40.63], [-4.17, -6.65, 40.64], [-6.8, -9.97, 39.44], [-4.14, -4.62, 39.43], [-6.46, -6.62, 38.21], [-4.48, -7.96, 38.21], [-2.01, -7.29, 37.02], [-5.47, -7.29, 37.02], [-4.46, -5.93, 37.02], [-6.48, -8.65, 37.02], [-4.49, -7.97, 35.83], [-6.46, -6.62, 35.82], [-4.15, -4.61, 34.59], [-6.79, -9.96, 34.6], [-6.62, -5.29, 33.51], [-0.84, -9.28, 33.43], [-6.79, -7.91, 33.4], [-4.13, -6.64, 33.35], [-6.76, -9.92, 32.2], [-4.16, -4.6, 32.22], [-6.41, -6.74, 30.9], [-4.4, -8.0, 30.84], [-1.95, -7.28, 29.98], [-5.4, -7.31, 29.67], [-4.46, -5.88, 29.73], [-6.34, -8.74, 29.57], [-4.34, -7.84, 28.47], [-6.45, -6.66, 28.53]], "relaxed_positions_A": [[-5.33, -9.08, 6.9], [-6.89, -9.98, 8.85], [-3.54, -10.04, 8.74], [-3.46, -8.0, 9.83], [-0.02, -8.01, 9.98], [-5.18, -8.99, 11.1], [-3.51, -6.02, 11.05], [-3.47, -10.01, 13.15], [0.0, -10.01, 13.15], [-5.2, -11.01, 15.24], [-3.47, -8.01, 15.24], [-1.73, -9.01, 16.39], [-5.2, -9.01, 16.39], [-5.2, -7.0, 17.53], [0.0, -10.01, 17.53], [-3.47, -8.01, 19.62], [-5.2, -11.01, 19.62], [-5.22, -9.02, 21.7], [-1.69, -8.98, 21.75], [-0.0, -10.01, 22.95], [-5.18, -6.99, 22.79], [-3.5, -8.03, 23.94], [-6.86, -7.96, 24.05], [-5.06, -8.92, 25.83], [-0.13, -6.08, 6.9], [-1.69, -6.98, 8.85], [-5.27, -7.04, 8.74], [-5.19, -5.0, 9.83], [-1.75, -5.01, 9.98], [-6.91, -5.99, 11.1], [-5.24, -3.02, 11.05], [-5.2, -7.0, 13.15], [-1.73, -7.0, 13.15], [0.0, -8.01, 15.24], [-5.2, -5.0, 15.24], [-3.47, -6.0, 16.39], [-6.93, -6.0, 16.39], [0.0, -4.0, 17.53], [-1.73, -7.0, 17.53], [-5.2, -5.0, 19.62], [0.0, -8.01, 19.62], [-0.02, -6.02, 21.69], [-3.42, -5.98, 21.75], [-1.74, -7.01, 22.94], [-6.91, -3.99, 22.77], [-5.23, -5.02, 23.93], [-1.65, -4.96, 24.03], [-6.78, -5.88, 25.81], [-3.6, -0.08, 6.9], [-5.16, -0.97, 8.85], [-1.8, -1.04, 8.74], [-1.73, -11.0, 9.83], [-5.22, -11.01, 9.98], [-3.45, -11.99, 11.1], [-1.77, -9.03, 11.05], [-1.73, -1.0, 13.15], [-5.2, -1.0, 13.15], [-3.47, -2.0, 15.24], [-1.73, -11.01, 15.24], [-6.93, 0.0, 16.39], [-3.47, 0.0, 16.39], [-3.47, -10.01, 17.53], [-5.2, -1.0, 17.53], [-1.73, -11.01, 19.62], [-3.47, -2.0, 19.62], [-3.48, -0.01, 21.69], [-6.89, -11.98, 21.75], [-5.2, -1.0, 22.94], [-3.45, -9.99, 22.79], [-1.77, -11.03, 23.94], [-5.12, -10.97, 24.05], [-3.33, -11.94, 25.81], [-1.86, -3.08, 6.9], [-3.43, -3.98, 8.85], [-0.07, -4.04, 8.74], [-6.93, -2.0, 9.83], [-3.48, -2.01, 9.98], [-1.71, -2.99, 11.1], [-0.04, -0.02, 11.05], [-6.93, -4.0, 13.15], [-3.47, -4.0, 13.15], [-1.73, -5.0, 15.24], [0.0, -2.0, 15.24], [-5.2, -3.0, 16.39], [-1.73, -3.0, 16.39], [-1.73, -1.0, 17.53], [-3.47, -4.0, 17.53], [0.0, -2.0, 19.62], [-1.73, -5.0, 19.62], [-1.75, -3.01, 21.68], [-5.15, -2.98, 21.74], [-3.47, -4.0, 22.93], [-1.71, -0.99, 22.78], [-0.03, -2.02, 23.92], [-3.39, -1.96, 24.04], [-1.56, -2.92, 25.79], [-6.54, -0.69, 49.03], [-2.13, -5.93, 49.04], [-2.02, -1.31, 47.74], [-3.18, -5.32, 47.9], [-2.21, -3.9, 47.87], [-6.46, -2.73, 47.88], [-2.18, -5.96, 46.67], [-6.49, -0.68, 46.66], [-1.86, -2.63, 45.37], [-6.81, -3.98, 45.37], [-4.34, -3.31, 44.23], [-0.87, -3.31, 44.18], [-6.8, -1.95, 44.18], [-1.87, -4.67, 44.2], [-6.82, -3.99, 42.99], [-1.85, -2.64, 42.99], [-6.48, -0.64, 41.76], [-2.19, -5.99, 41.76], [-2.03, -1.31, 40.57], [-3.18, -5.32, 40.57], [-2.17, -3.95, 40.57], [-6.5, -2.68, 40.58], [-2.2, -5.99, 39.38], [-6.48, -0.64, 39.37], [-1.86, -2.64, 38.15], [-6.81, -3.99, 38.15], [-4.34, -3.32, 36.95], [-0.87, -3.32, 36.96], [-6.8, -1.95, 36.96], [-1.88, -4.68, 36.96], [-6.82, -3.99, 35.76], [-1.85, -2.64, 35.76], [-6.48, -0.64, 34.53], [-2.19, -5.99, 34.54], [-2.02, -1.3, 33.33], [-3.17, -5.3, 33.35], [-2.17, -3.95, 33.39], [-6.49, -2.66, 33.33], [-2.17, -5.95, 32.15], [-6.48, -0.61, 32.16], [-1.87, -2.74, 30.97], [-6.81, -4.04, 30.86], [-4.36, -3.31, 29.77], [-0.89, -3.31, 29.7], [-6.84, -1.91, 29.77], [-1.87, -4.72, 29.64], [-6.82, -3.87, 28.49], [-1.96, -2.6, 28.63], [-1.92, -8.69, 49.03], [-4.44, -1.93, 49.04], [-4.34, -9.32, 47.74], [-5.49, -1.32, 47.9], [-4.52, -11.91, 47.87], [-1.84, -10.73, 47.88], [-4.49, -1.96, 46.67], [-1.87, -8.69, 46.66], [-4.18, -10.64, 45.37], [-2.18, -11.99, 45.37], [-6.65, -11.32, 44.23], [-3.18, -11.32, 44.18], [-2.18, -9.96, 44.18], [-4.18, -0.67, 44.2], [-2.2, -12.0, 42.99], [-4.17, -10.65, 42.99], [-1.86, -8.64, 41.76], [-4.5, -1.98, 41.76], [-4.34, -9.32, 40.57], [-5.49, -1.31, 40.57], [-4.49, -11.96, 40.57], [-1.88, -10.68, 40.58], [-4.51, -1.99, 39.38], [-1.85, -8.65, 39.37], [-4.17, -10.64, 38.15], [-2.19, -11.99, 38.15], [-6.65, -11.32, 36.95], [-3.18, -11.32, 36.96], [-2.17, -9.96, 36.96], [-4.19, -0.67, 36.96], [-2.2, -12.0, 35.76], [-4.17, -10.65, 35.76], [-1.86, -8.64, 34.53], [-4.5, -1.98, 34.54], [-4.33, -9.31, 33.33], [-5.49, -1.3, 33.35], [-4.48, -11.95, 33.37], [-1.86, -10.66, 33.33], [-4.49, -1.95, 32.14], [-1.86, -8.62, 32.17], [-4.19, -10.71, 30.92], [-2.19, 0.01, 30.89], [-6.65, -11.32, 29.77], [-3.18, -11.32, 29.68], [-2.22, -9.91, 29.76], [-4.16, -0.72, 29.63], [-2.12, -11.9, 28.53], [-4.21, -10.64, 28.55], [-4.23, -4.69, 49.03], [-6.75, -9.94, 49.04], [-6.65, -5.32, 47.74], [-0.87, -9.32, 47.9], [-6.83, -7.91, 47.87], [-4.15, -6.73, 47.88], [-6.8, -9.97, 46.67], [-4.18, -4.69, 46.66], [-6.49, -6.64, 45.37], [-4.5, -7.98, 45.37], [-2.03, -7.32, 44.23], [-5.49, -7.31, 44.18], [-4.49, -5.96, 44.18], [-6.49, -8.68, 44.2], [-4.51, -8.0, 42.99], [-6.48, -6.64, 42.99], [-4.17, -4.64, 41.76], [-6.81, -9.99, 41.76], [-6.65, -5.32, 40.57], [-0.87, -9.32, 40.57], [-6.8, -7.96, 40.57], [-4.19, -6.68, 40.58], [-6.82, -10.0, 39.38], [-4.17, -4.64, 39.37], [-6.48, -6.64, 38.15], [-4.5, -7.99, 38.15], [-2.03, -7.32, 36.95], [-5.49, -7.32, 36.96], [-4.49, -5.95, 36.96], [-6.5, -8.68, 36.96], [-4.51, -8.0, 35.76], [-6.48, -6.64, 35.76], [-4.17, -4.64, 34.53], [-6.81, -9.99, 34.54], [-6.64, -5.31, 33.33], [-0.86, -9.3, 33.35], [-6.79, -7.95, 33.37], [-4.18, -6.66, 33.32], [-6.79, -9.97, 32.16], [-4.17, -4.61, 32.17], [-6.48, -6.73, 30.96], [-4.48, -8.01, 30.91], [-2.02, -7.31, 29.78], [-5.48, -7.32, 29.71], [-4.52, -5.91, 29.78], [-6.44, -8.73, 29.66], [-4.43, -7.88, 28.55], [-6.53, -6.65, 28.61]], "largest_force_eV_per_A": 0.122}, "notes_on_the_results": {"warnings": ["Alone, the slab of RbDyO₂ has states deep in its gap, as a face that isn't fully reconstructed does. Its bare levels, the dipole and the work may therefore be far from a real surface's, and so may the line-up where the crystals hardly bond."]}, "run_times": ["structure search with the learned potential PET-MAD and D3 (240 atoms): 1,006 s on 16 vCPUs (AMD EPYC).", "r²SCAN+rVV10 potentials and edges of a bulk crystal in our DFT code, 2 runs (4 to 8 atoms): 6 to 7 s each on 16 vCPUs (AMD EPYC, Intel Xeon).", "HSE06 band edges of a bulk crystal in our DFT code (4 atoms): 16 s on 16 vCPUs (AMD EPYC).", "HSE06 band edges of a bulk crystal in our DFT code (8 atoms): 8 s on 16 vCPUs (AMD EPYC).", "r²SCAN+rVV10 relaxation of a slab in our DFT code, 2 runs (96 to 240 atoms): 106 to 4,600 s each on 16 vCPUs (AMD EPYC, Intel Xeon).", "r²SCAN+rVV10 relaxation of a slab in our DFT code, 2 runs (144 to 240 atoms): 58 to 1,195 s each on 16 vCPUs (AMD EPYC, Intel Xeon).", "r²SCAN+rVV10 single point of a slab in our DFT code, 3 runs (96 to 240 atoms): 45 to 459 s each on 16 vCPUs (AMD EPYC, Intel Xeon)."]}